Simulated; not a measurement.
{"formula": "Tl2GeTe3O12", "space_group": "R-3m", "property": "orbital make-up of the electronic states", "method": {"name": "r²SCAN, with Löwdin's projections of the states", "program": "our DFT code", "known_error": "In our tests on 61 crystals, our DFT code and VASP agreed within 0.05 eV on a centre and 1 point on a share nine times in ten, but another choice of orbitals often changes a share by 10 to 60% of itself, and typically moves a centre by 0.1 eV, or by 0.3 for an early metal's d and 0.7 for a metal's p."}, "notes": ["Our DFT code projects the states on free atoms' orbitals, made orthogonal by Löwdin's method, and our own script averages over energy, so counts and shares are approximate.", "A shell's centre is the mean energy of the middle 80% of its filled states, over all its element's atoms, and its marks are the means around their 10% and 90% points. Its count includes its share of the bonds, so a formally empty shell has one too.", "What a shell has below the lowest energy that is counted, as in the 2s bands of N, O and F, is left out, so its count can be short.", "Energies are from the valence-band top, and states are counted down to −12 eV, or −17 for Tl 6s, Ge 4s and Te 5s. A shell may have gaps between its marks, so its centre is a mean and needn't be a level. Weight in a distant band can pull a mark far out, and the centre too.", "The shares of the highest filled and the lowest empty state are means over any states that are degenerate with them. Those within 0.3 eV can differ, since a flatter band nearby can outweigh that state.", "The rest of the states lies in shells that aren't named, such as most elements' outer s, or in no orbital, as between the atoms.", "These states are calculated without spin–orbit coupling, which would split Te 5p and Tl 6p.", "The remaining notes are on the crystal's structure and ground state.", "The gap in r²SCAN is typically 20 to 30% too narrow, by our tests."], "structure": {"cell": {"a": 7.155, "c": 16.916}, "sites": [["Tl", "6c", 0, 0, 0.3659], ["Ge", "3a", 0, 0, 0], ["Te", "9d", 0.5, 0, 0.5], ["O", "18h", 0.1285, 0.8715, 0.9406], ["O", "18h", 0.131, 0.869, 0.1947]], "relaxed_in": "r²SCAN", "starting_structure": "a guess, made by putting other elements into another crystal's structure, and relaxing or resizing it with learned potentials"}, "values": {"filled_shells": {"Tl 6s": {"electrons_per_atom": 1.9, "centre_eV": -2.07, "lower_mark_eV": -4.1, "upper_mark_eV": -0.3}, "Tl 6p": {"electrons_per_atom": 0.4, "centre_eV": -2.6, "lower_mark_eV": -4.4, "upper_mark_eV": -1.1}, "Ge 4s": {"electrons_per_atom": 0.6, "centre_eV": -8.08, "lower_mark_eV": -10.7, "upper_mark_eV": -4.5}, "Ge 4p": {"electrons_per_atom": 1.0, "centre_eV": -5.05, "lower_mark_eV": -8.8, "upper_mark_eV": -2.5}, "Te 5s": {"electrons_per_atom": 0.7, "centre_eV": -10.05, "lower_mark_eV": -11.3, "upper_mark_eV": -5.7}, "Te 5p": {"electrons_per_atom": 1.3, "centre_eV": -5.91, "lower_mark_eV": -8.7, "upper_mark_eV": -3.2}, "O 2p": {"electrons_per_atom": 5.0, "centre_eV": -2.54, "lower_mark_eV": -6.8, "upper_mark_eV": -0.5}}, "shares_within_0.3_eV_of_the_valence_band_top_percent": {"O 2p": 89, "Tl 6s": 8, "Te 5p": 1, "the rest": 2}, "shares_within_0.3_eV_of_the_conduction_band_bottom_percent": {"O 2p": 38, "Te 5s": 34, "Ge 4s": 7, "Tl 6s": 3, "the rest": 17}, "shares_of_the_highest_filled_state_percent": {"O 2p": 98, "the rest": 1}, "shares_of_the_lowest_empty_state_percent": {"O 2p": 37, "Te 5s": 34, "Ge 4s": 8, "Tl 6s": 4, "the rest": 17}}, "ground_state": {"method": "r²SCAN", "program": "our DFT code", "energy_above_hull_meV_per_atom": 0, "magnetic_order": "none"}, "run_times": {"this_property": ["Our DFT code, r²SCAN single point with density of states (18 atoms, 5×5×5 k-mesh, 10×10×10 k-mesh for the density of states): 49 s on 16 vCPUs (Intel Xeon)."]}}